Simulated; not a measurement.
{"formula": "Ca2OTe", "space_group": "P4/nmm", "property": "infrared spectrum", "method": {"name": "r²SCAN, from the harmonic vibrations at Γ and the Born charges", "program": "dft", "known_error": "In our tests of r²SCAN on 200 measured infrared and Raman lines of 41 crystals, half of the frequencies were within 1.6% and nine in ten within 7%, soft ones worst, but no intensity was compared with a measurement."}, "notes": ["By symmetry, the optical modes are 3A1g + B1g + 4Eg, seen in Raman spectra alone; and 3A2u + 3Eu, seen in infrared spectra alone.", "Only a few kinds of bond are examined in naming a mode's motion, so it may also stretch others.", "The lines are at their harmonic, transverse frequencies. Stability away from Γ wasn't calculated. Intensities are areas, averaged over directions and for a mole of the formula as it's written. A relative one has the largest as 100, and is null where symmetry forbids the line. Brackets give the direction of the field that is absorbed. Only the main shares of the kinetic energy are given.", "The values leave out spin–orbit coupling.", "The remaining notes are on the crystal's structure and ground state.", "The gap in r²SCAN is typically 20 to 30% too narrow, by our tests.", "With spin–orbit coupling a gap in r²SCAN is usually too narrow, so it needn't be nearer the real one than the gap without."], "structure": {"origin_choice": 2, "cell": {"a": 4.505, "c": 9.035}, "sites": [["Ca", "2a", 0.75, 0.25, 0], ["Ca", "2c", 0.25, 0.25, 0.3246], ["O", "2c", 0.25, 0.25, 0.0776], ["Te", "2c", 0.25, 0.25, 0.6859]], "relaxed_in": "r²SCAN", "starting_structure": "a guess, made by putting other elements into another crystal's structure, and relaxing or resizing it with learned potentials"}, "values": {"infrared_active_lines": 6, "strongest_line_cm-1": 317, "its_intensity_km_per_mol": 1199, "total_intensity_km_per_mol": 2467, "highest_polar_longitudinal_frequency_cm-1": 519, "lines": [{"frequency_cm-1": 61, "symmetry": "Eg", "relative_intensity": null, "raman_active": true, "kinetic_energy": "Te 82%, Ca 17%"}, {"frequency_cm-1": 95, "symmetry": "A1g", "relative_intensity": null, "raman_active": true, "kinetic_energy": "Te 99%"}, {"frequency_cm-1": 98, "symmetry": "Eu (⊥ c)", "relative_intensity": 6, "raman_active": false, "kinetic_energy": "Ca 61%, Te 28%"}, {"frequency_cm-1": 106, "symmetry": "B1g", "relative_intensity": null, "raman_active": true, "kinetic_energy": "Ca 100%"}, {"frequency_cm-1": 106, "symmetry": "A2u (∥ c)", "relative_intensity": 10, "raman_active": false, "kinetic_energy": "Ca 55%, Te 41%"}, {"frequency_cm-1": 172, "symmetry": "Eg", "relative_intensity": null, "raman_active": true, "kinetic_energy": "Ca 82%, Te 18%"}, {"frequency_cm-1": 173, "symmetry": "Eu (⊥ c)", "relative_intensity": 23, "raman_active": false, "kinetic_energy": "Ca 85%"}, {"frequency_cm-1": 194, "symmetry": "A1g", "relative_intensity": null, "raman_active": true, "kinetic_energy": "Ca 89%"}, {"frequency_cm-1": 257, "symmetry": "A2u (∥ c)", "relative_intensity": 0, "raman_active": false, "kinetic_energy": "Ca 98%"}, {"frequency_cm-1": 269, "symmetry": "Eg", "relative_intensity": null, "raman_active": true, "kinetic_energy": "Ca 84%, O 16%"}, {"frequency_cm-1": 317, "symmetry": "Eu (⊥ c)", "relative_intensity": 100, "raman_active": false, "kinetic_energy": "O 81%, Ca 18%", "motion": "stretches Ca–O"}, {"frequency_cm-1": 324, "symmetry": "Eg", "relative_intensity": null, "raman_active": true, "kinetic_energy": "O 83%, Ca 17%", "motion": "stretches Ca–O"}, {"frequency_cm-1": 416, "symmetry": "A2u (∥ c)", "relative_intensity": 66, "raman_active": false, "kinetic_energy": "O 89%", "motion": "stretches Ca–O"}, {"frequency_cm-1": 421, "symmetry": "A1g", "relative_intensity": null, "raman_active": true, "kinetic_energy": "O 89%", "motion": "stretches Ca–O"}]}, "ground_state": {"method": "r²SCAN", "program": "dft", "energy_above_hull_meV_per_atom": 26, "magnetic_order": "none"}, "notes_on_the_results": {"notes": ["The Born charges, as means over directions and each element's atoms, are 2.49 for Ca, −2.80 for O and −2.19 for Te."]}, "run_times": {"this_property": ["r²SCAN DFPT Γ-point phonons, permittivity and Born charges with their ground state (8 atoms, 72 k-points, 200-point k-mesh for the density and further k-points of its own for the field's response): 24 s on 16 vCPUs (AMD EPYC)."]}}